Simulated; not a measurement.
{"reaction": "Cu(dmap)2 + AlCl3 → Cu(dmap)Cl + Al(dmap)Cl2", "what": "Exchange of ligands in the gas: dmap on Cu changes places with Cl on the Al of AlCl3.", "abbreviations": {"dmap": "1-dimethylamino-2-propoxide, C5H12NO"}, "about": "One reaction of two uncharged molecules in the gas. The first is a precursor for atomic layer or chemical vapour deposition, a fragment of one or the product of its earlier exchanges, and the other a co-reactant, etchant, by-product or radical that it may meet. Such reactions run where doses overlap, and are only analogues of those on a surface. The reaction was listed by rule, so the same pair may react faster in another way, and its molecules may never have been made. Each is taken as a monomer, though some, such as BH3 and many of Al's, dimerise. Formulas show which atoms are joined, and no multiple bonds.", "method": {"program": "PySCF 2.15.1, in Gaussian basis sets with density fitting. Elements beyond Kr have scalar-relativistic core potentials, and lighter ones no relativity.", "search": "The learned potential OrbMol-v2 searched each molecule's shapes, conformers and spins. It sought the path from random guesses with the bonds half made, and by drawing the free molecules together, and followed each saddle down on both sides. Isomers of one complex are taken to interconvert freely.", "structures": "The lowest few forms of each molecule and the lowest path's saddles were relaxed in ωB97X-D3(BJ), in def2-TZVP with def2-SVP on C and H. So were that path's intermediates, and the reactants' complex and the deepest one where the potential binds them by over 34 kJ/mol, in one whole spin. That functional also gave the harmonic vibrations (by finite differences), the dipoles, the Mayer bond orders and the Hirshfeld charges, whose free atoms are spherical, spin-restricted Hartree–Fock ones.", "energies": "Single points on those structures in def2-TZVPD, with no counterpoise correction. ωB97M-V is the main method, and each molecule has the spin that is lowest in it. Open shells are unrestricted, and so is a singlet saddle, pair's complex or molecule with a partly filled d shell, where ωB97X-D3(BJ) finds that lower. Those states were tested for stability only in that functional, from which the others start. The d⁰ molecules of Cr, Ru and Os were tested too, unless a doubt says otherwise, but are taken as open shells only where all four functionals prefer that by 8 kJ/mol or more, since exact exchange favours it. Other singlet molecules are restricted and untested. r²SCAN has no exact exchange, and usually puts barriers too low. Spin–orbit coupling is left out, but for the levels of free O, OH and halogen atoms, which are from separate first-order PBE0 runs in our DFT code.", "thermal_terms": "Ideal gases at 1 bar, of rigid rotors with unscaled harmonic vibrations, each in one conformer. The entropy of modes under about 100 cm⁻¹ is damped by Grimme's formula. All the methods share these terms.", "rates": "Transition-state theory from the free reactants over each saddle, with Eckart's tunnelling. That is in series with their meeting, as hard spheres 5 Å across, and with the products' parting, by detailed balance with such a meeting (or for a single product, with its falling apart at kT/h). They're forward rates, in the limit of high pressure, with any complex in a steady state. An error of 10 kJ/mol changes one eightfold at 300 °C. The shared entropies' error can be tenfold too, and isn't in the spread."}, "known_errors": ["Against measurements on small molecules, ωB97M-V missed three of our five marks. Its reaction enthalpies are off by 7 kJ/mol on average (8%) in 27 cases with no transition metal, which passed, and by 20 (24%) in 14 with one, which missed. Its 16 rates of abstraction are off threefold on average, which passed. Its 12 other rates are off twentyfold, and their changes between like cases by 106%, which missed. The worst are its only two of transition metals: Ti(NMe2)4 with NH3 is ten million times too slow, for no known reason, and Fe(CO)4 with H2, which changes spin, 20,000 times too fast. Its 20 activation energies are off by 7 kJ/mol (42%), which missed. In that order CCSD(T), which lacks that Ti case, is off by 6%, 16%, elevenfold, eightfold and 21%. Four more cases have no calculated rate. Nearly all the rates are of silanes and germanes, and none is of Mo, W, Ru, Rh or Ir, nor of an exchange between centres, a silylation, an addition to an oxo or a transfer of O.", "In 47 random cases with a rate, most of them small, a separate search from other random starts gave one over ten times higher in 1 (2%), by 300,000 times, and over ten times lower in 2.", "DFT refines only the potential's lowest saddle for a stage, unless that fails. "], "molecules": {"Cu(dmap)2": {"spin": "doublet", "reacting_bonds": ["Cu–O 1.88 Å, order 0.75; summed over that group's 2 donor atoms, 1.17"], "charges_e": ["Cu +0.57"], "dipole_D": 0.18, "symmetry_number": 2}, "AlCl3": {"spin": "singlet", "reacting_bonds": ["Al–Cl 2.07 Å, order 1.27"], "charges_e": ["Al +0.54"], "dipole_D": 0.0, "symmetry_number": 6}, "Cu(dmap)Cl": {"spin": "doublet", "reacting_bonds": ["Cu–Cl 2.14 Å, order 0.95"], "charges_e": ["Cu +0.57"], "dipole_D": 6.27, "symmetry_number": 1}, "Al(dmap)Cl2": {"spin": "singlet", "reacting_bonds": ["Al–O 1.73 Å, order 1.07; summed over that group's 2 donor atoms, 1.65"], "charges_e": ["Al +0.44"], "dipole_D": 6.96, "symmetry_number": 1}}, "reaction_enthalpy_at_298_K_kJ_mol": {"ωB97M-V": -124.0, "PW6B95-D3(BJ)": -128.0, "PBE0-D3(BJ)": -127.1, "r²SCAN-D4": -118.7, "range": "9.3 kJ/mol, 7% of their mean size", "signs": "agree"}, "of_which_zero_point_kJ_mol": 4.8, "reaction_entropy_at_298_K_J_mol_K": 22.9, "ωB97M-V_reaction_free_energy_at_1_bar_kJ_mol": {"100 °C": -132.6, "200 °C": -135.0, "300 °C": -137.3, "400 °C": -139.7}, "paths": [{"whole_spin": "doublet", "tries": 272, "path": "The lowest found. A lower one may exist.", "stages": [{"saddle_between": "the reactants' complex and the products' complex, by descents on the potential, whose saddle is like this one", "imaginary_mode_cm-1": "58i", "enthalpy_over_the_free_reactants_at_298_K_kJ_mol": {"ωB97M-V": -119.0, "PW6B95-D3(BJ)": -126.8, "PBE0-D3(BJ)": -116.5, "r²SCAN-D4": -112.3, "range": "14.5 kJ/mol, 12% of their mean size", "signs": "agree"}, "of_which_zero_point_kJ_mol": 8.9, "entropy_at_298_K_J_mol_K": -210.3, "parting": ["Cu–N 2.02 Å, order 0.49; summed over that group's 2 donor atoms, 0.81", "Al–Cl 2.27 Å, order 0.62"], "forming": ["Cu–Cl 2.28 Å, order 0.66", "Al–O 1.78 Å, order 0.73"], "other_bonds_between_the_two": ["N–Al 2.40 Å, order 0.32"], "charge_on_the_first_reactants_atoms_e": 0.36, "spin_on_them": 0.95, "structure_Å": "Cu 0.00 0.00 0.00; C -1.57 2.42 -3.13; H -1.02 2.96 -3.93; H -1.96 3.15 -2.41; H -2.42 1.90 -3.60; C -0.67 1.40 -2.44; H -0.30 0.68 -3.19; O -1.39 0.71 -1.44; C 0.52 2.09 -1.76; H 0.13 2.83 -1.05; H 1.15 2.62 -2.50; N 1.35 1.14 -0.98; C 2.11 0.23 -1.87; H 2.72 -0.44 -1.26; H 1.42 -0.38 -2.47; H 2.77 0.81 -2.54; C 2.25 1.86 -0.07; H 1.64 2.43 0.65; H 2.84 1.13 0.50; H 2.92 2.53 -0.63; C -1.22 1.38 3.58; H -1.08 2.46 3.39; H -0.38 1.03 4.19; H -2.16 1.24 4.16; C -1.27 0.61 2.26; H -1.49 -0.45 2.50; O 0.01 0.73 1.68; C -2.39 1.19 1.37; H -1.94 1.95 0.73; H -3.12 1.70 2.02; N -3.20 0.28 0.49; C -3.95 -0.67 1.33; H -3.26 -1.35 1.84; H -4.56 -0.13 2.08; H -4.61 -1.27 0.69; C -4.17 1.18 -0.19; H -4.72 1.77 0.56; H -3.62 1.86 -0.85; H -4.87 0.59 -0.78; Al -2.21 -0.86 -1.37; Cl -1.08 -2.00 0.24; Cl -1.03 -1.78 -3.01; Cl -4.15 -1.56 -1.93"}], "lowest_complexes_found": [{"what": "the products' complex", "enthalpy_over_the_free_reactants_at_298_K_kJ_mol": {"ωB97M-V": -330.4, "PW6B95-D3(BJ)": -333.5, "PBE0-D3(BJ)": -325.0, "r²SCAN-D4": -313.6, "range": "19.9 kJ/mol, 6% of their mean size", "signs": "agree"}, "entropy_at_298_K_J_mol_K": -196.6, "parting": ["Cu–O 1.94 Å, order 0.41", "Al–Cl 4.74 Å, order 0.00"], "forming": ["Cu–Cl 2.19 Å, order 0.90", "Al–O 1.82 Å, order 0.68; summed over that group's 2 donor atoms, 1.15"], "other_bonds_between_the_two": ["O–Al 1.86 Å, order 0.61"], "charge_on_the_first_reactants_atoms_e": 0.6, "spin_on_them": 0.91}, {"what": "the reactants' complex", "enthalpy_over_the_free_reactants_at_298_K_kJ_mol": {"ωB97M-V": -252.6, "PW6B95-D3(BJ)": -254.2, "PBE0-D3(BJ)": -249.9, "r²SCAN-D4": -243.8, "range": "10.4 kJ/mol, 4% of their mean size", "signs": "agree"}, "entropy_at_298_K_J_mol_K": -189.2, "parting": ["Cu–O 2.02 Å, order 0.40; summed over that group's 2 donor atoms, 0.83", "Al–Cl 2.17 Å, order 0.93"], "forming": ["Cu–Cl 2.71 Å, order 0.23", "Al–O 1.79 Å, order 0.75"], "charge_on_the_first_reactants_atoms_e": 0.35, "spin_on_them": 1.0}]}], "rates": {"°C": [100, 200, 300, 400], "log10_rate_constant_cm3_per_molecule_and_s": {"ωB97M-V": [-9.6, -9.6, -9.5, -9.5], "PW6B95-D3(BJ)": [-9.6, -9.6, -9.5, -9.5], "PBE0-D3(BJ)": [-9.6, -9.6, -9.5, -9.5], "r²SCAN-D4": [-9.6, -9.6, -9.5, -9.5], "range": [0.0, 0.0, 0.0, 0.0]}, "ωB97M-V_log10_chance_per_collision": [0.0, 0.0, 0.0, 0.0], "ωB97M-V_limited_at_300_°C_by": "the reactants' meeting, so this is only a ceiling, and the need to line up can make the real rate far lower", "ωB97M-V_tunnelling_factor_at_the_highest_saddle": [1.0, 1.0, 1.0, 1.0]}, "doubts": ["Some of these results are doubtful; see the notes after them."], "notes_on_the_results": {"doubts": ["Its highest saddle lies below the free reactants in electronic energy, where transition-state theory overstates the rate. No barrier was sought on the way into the complex before it.", "At 100 °C and 1 bar a complex's free energy in ωB97M-V is 124 kJ/mol under both the free reactants' and the products'. So once collisions have cooled it the pair can be held there, and the products may come far more slowly than this rate, which counts only free reactants."]}, "run_times": ["search over shapes, conformers and spins, with the learned potential OrbMol-v2 (39 atoms): 197 s on 16 vCPUs (AMD EPYC).", "ωB97X-D3(BJ) relaxations and vibrations, and single points in four functionals, in PySCF (39 atoms): 6,426 s on 32 vCPUs (AMD EPYC).", "search over shapes, conformers and spins, with the learned potential OrbMol-v2, 3 runs (4 to 22 atoms): 13 to 102 s each on 4 vCPUs (AMD EPYC).", "ωB97X-D3(BJ) relaxations and vibrations, and single points in four functionals, in PySCF (4 atoms): 68 s on 4 vCPUs (AMD EPYC).", "ωB97X-D3(BJ) relaxations and vibrations, and single points in four functionals, in PySCF (21 atoms): 3,442 s on 8 vCPUs (AMD EPYC).", "ωB97X-D3(BJ) relaxations and vibrations, and single points in four functionals, in PySCF (22 atoms): 1,396 s on 16 vCPUs (AMD EPYC).", "search for a reaction's path, with the learned potential OrbMol-v2 (43 atoms): 5,866 s on 16 vCPUs (AMD EPYC).", "ωB97X-D3(BJ) saddle search and vibrations, and single points in four functionals, in PySCF (43 atoms): 32,437 s on 32 vCPUs (AMD EPYC).", "ωB97X-D3(BJ) relaxation of a complex, its vibrations, and single points in four functionals, in PySCF, 2 runs (43 atoms): 24,048 to 36,895 s each on 32 vCPUs (AMD EPYC, Intel Xeon).", "search for a reaction's path, with the learned potential OrbMol-v2 (43 atoms): 4,008 s on 32 vCPUs (AMD EPYC)."]}